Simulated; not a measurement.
{"reaction": "BCl3 + CH3 → BCl2 + CH3Cl", "what": "Abstraction in the gas: CH3 takes Cl from B.", "about": "One reaction of two uncharged molecules in the gas. The first is a precursor for atomic layer or chemical vapour deposition, a fragment of one or the product of its earlier exchanges, and the other a co-reactant, etchant, by-product or radical that it may meet. Such reactions run where doses overlap, and are only analogues of those on a surface. The reaction was listed by rule, so the same pair may react faster in another way, and its molecules may never have been made. Each is taken as a monomer, though some, such as BH3 and many of Al's, dimerise. Formulas show which atoms are joined, and no multiple bonds.", "method": {"program": "PySCF 2.15.1, in Gaussian basis sets with density fitting. Elements beyond Kr have scalar-relativistic core potentials, and lighter ones no relativity.", "search": "The learned potential OrbMol-v2 searched each molecule's shapes, conformers and spins. It sought the path from random guesses with the bonds half made, and by drawing the free molecules together, and followed each saddle down on both sides. Isomers of one complex are taken to interconvert freely.", "structures": "The lowest few forms of each molecule and the lowest path's saddles were relaxed in ωB97X-D3(BJ), in def2-TZVP with def2-SVP on C and H. So were that path's intermediates, and the reactants' complex and the deepest one where the potential binds them by over 34 kJ/mol, in one whole spin. That functional also gave the harmonic vibrations (by finite differences), the dipoles, the Mayer bond orders and the Hirshfeld charges, whose free atoms are spherical, spin-restricted Hartree–Fock ones.", "energies": "Single points on those structures in def2-TZVPD, with no counterpoise correction. ωB97M-V is the main method, and each molecule has the spin that is lowest in it. Open shells are unrestricted, and so is a singlet saddle, pair's complex or molecule with a partly filled d shell, where ωB97X-D3(BJ) finds that lower. Those states were tested for stability only in that functional, from which the others start. The d⁰ molecules of Cr, Ru and Os were tested too, unless a doubt says otherwise, but are taken as open shells only where all four functionals prefer that by 8 kJ/mol or more, since exact exchange favours it. Other singlet molecules are restricted and untested. r²SCAN has no exact exchange, and usually puts barriers too low. Spin–orbit coupling is left out, but for the levels of free O, OH and halogen atoms, which are from separate first-order PBE0 runs in our DFT code.", "CCSD(T)": "On restricted Hartree–Fock orbitals with a frozen core, in def2-TZVPP, plus MP2's change on going to def2-QZVPP. It isn't extrapolated to a complete basis. Transition metals' outer s and p shells, and the d shells of Ga to Br and In to I, are correlated in these valence bases with no counterpoise correction, which overbinds their saddles and complexes (by up to 26 kJ/mol, or 39%, in a few tests in MP2).", "thermal_terms": "Ideal gases at 1 bar, of rigid rotors with unscaled harmonic vibrations, each in one conformer. The entropy of modes under about 100 cm⁻¹ is damped by Grimme's formula. All the methods share these terms.", "rates": "Transition-state theory from the free reactants over each saddle, with Eckart's tunnelling. That is in series with their meeting, as hard spheres 5 Å across, and with the products' parting, by detailed balance with such a meeting (or for a single product, with its falling apart at kT/h). They're forward rates, in the limit of high pressure, with any complex in a steady state. An error of 10 kJ/mol changes one eightfold at 300 °C. The shared entropies' error can be tenfold too, and isn't in the spread."}, "known_errors": ["Against measurements on small molecules, ωB97M-V missed three of our five marks. Its reaction enthalpies are off by 7 kJ/mol on average (8%) in 27 cases with no transition metal, which passed, and by 20 (24%) in 14 with one, which missed. Its 16 rates of abstraction are off threefold on average, which passed. Its 12 other rates are off twentyfold, and their changes between like cases by 106%, which missed. The worst are its only two of transition metals: Ti(NMe2)4 with NH3 is ten million times too slow, for no known reason, and Fe(CO)4 with H2, which changes spin, 20,000 times too fast. Its 20 activation energies are off by 7 kJ/mol (42%), which missed. In that order CCSD(T), which lacks that Ti case, is off by 6%, 16%, elevenfold, eightfold and 21%. Four more cases have no calculated rate. Nearly all the rates are of silanes and germanes, and none is of Mo, W, Ru, Rh or Ir, nor of an exchange between centres, a silylation, an addition to an oxo or a transfer of O.", "In 47 random cases with a rate, most of them small, a separate search from other random starts gave one over ten times higher in 1 (2%), by 300,000 times, and over ten times lower in 2.", "DFT refines only the potential's lowest saddle for a stage, unless that fails. "], "molecules": {"BCl3": {"spin": "singlet", "reacting_bonds": ["B–Cl 1.74 Å, order 1.33"], "charges_e": ["B +0.16"], "dipole_D": 0.0, "symmetry_number": 6}, "CH3": {"spin": "doublet", "dipole_D": 0.0, "symmetry_number": 6}, "BCl2": {"spin": "doublet", "dipole_D": 0.28, "symmetry_number": 2}, "CH3Cl": {"spin": "singlet", "reacting_bonds": ["C–Cl 1.77 Å, order 0.97"], "charges_e": ["C -0.08"], "dipole_D": 1.95, "symmetry_number": 3}}, "reaction_enthalpy_at_298_K_kJ_mol": {"ωB97M-V": 150.0, "PW6B95-D3(BJ)": 139.2, "PBE0-D3(BJ)": 139.5, "r²SCAN-D4": 146.8, "CCSD(T)": 146.4, "range": "10.8 kJ/mol, 7% of their mean size", "signs": "agree"}, "of_which_zero_point_kJ_mol": 13.4, "reaction_entropy_at_298_K_J_mol_K": 19.5, "ωB97M-V_reaction_free_energy_at_1_bar_kJ_mol": {"100 °C": 142.9, "200 °C": 141.5, "300 °C": 140.3, "400 °C": 139.3}, "paths": [{"whole_spin": "doublet", "tries": 216, "path": "The lowest found. A lower one may exist.", "stages": [{"saddle_between": "the reactants' complex and the products' complex, by descents in DFT", "imaginary_mode_cm-1": "234i", "enthalpy_over_the_free_reactants_at_298_K_kJ_mol": {"ωB97M-V": 147.1, "PW6B95-D3(BJ)": 130.8, "PBE0-D3(BJ)": 121.1, "r²SCAN-D4": 125.6, "CCSD(T)": 150.8, "range": "29.7 kJ/mol, 22% of their mean size", "signs": "agree"}, "of_which_zero_point_kJ_mol": 15.3, "entropy_at_298_K_J_mol_K": -126.7, "parting": ["B–Cl 1.83 Å, order 0.99"], "forming": ["C–Cl 1.88 Å, order 0.74"], "charge_on_the_first_reactants_atoms_e": -0.15, "spin_on_them": 0.81, "structure_Å": "Cl 0.00 0.00 0.00; B 0.82 1.61 0.29; Cl -0.29 2.94 0.66; Cl 2.39 1.49 1.11; C -0.70 -0.81 1.55; H -1.42 -0.10 1.96; H 0.16 -0.98 2.21; H -1.17 -1.74 1.21"}]}], "rates": {"°C": [100, 200, 300, 400], "log10_rate_constant_cm3_per_molecule_and_s": {"ωB97M-V": [-33.7, -29.2, -26.3, -24.3], "PW6B95-D3(BJ)": [-31.4, -27.4, -24.8, -23.0], "PBE0-D3(BJ)": [-30.1, -26.4, -23.9, -22.2], "r²SCAN-D4": [-30.7, -26.9, -24.4, -22.6], "CCSD(T)": [-34.2, -29.6, -26.6, -24.5], "range": [4.1, 3.2, 2.7, 2.3]}, "ωB97M-V_log10_chance_per_collision": [-24.5, -20.1, -17.2, -15.2], "ωB97M-V_limited_at_300_°C_by": "a saddle", "ωB97M-V_tunnelling_factor_at_the_highest_saddle": [1.0, 1.0, 1.0, 1.0]}, "run_times": ["search over shapes, conformers and spins, with the learned potential OrbMol-v2, 4 runs (3 to 5 atoms): 10 to 14 s each on 4 vCPUs (AMD EPYC).", "ωB97X-D3(BJ) relaxations and vibrations, and single points in four functionals, in PySCF, 4 runs (3 to 5 atoms): 17 to 66 s each on 4 vCPUs (AMD EPYC).", "search for a reaction's path, with the learned potential OrbMol-v2, 2 runs (8 atoms): 75 to 153 s each on 16 vCPUs (Intel Xeon).", "ωB97X-D3(BJ) saddle search and vibrations, and single points in four functionals, in PySCF (8 atoms): 747 s on 8 vCPUs (AMD EPYC).", "CCSD(T) in a triple-zeta basis, and MP2 in that and a quadruple-zeta one, in PySCF (8 atoms): 1,389 s on 16 vCPUs (Intel Xeon).", "CCSD(T) in a triple-zeta basis, and MP2 in that and a quadruple-zeta one, in PySCF, 4 runs (3 to 5 atoms): 11 to 81 s each on 4 vCPUs (AMD EPYC)."]}